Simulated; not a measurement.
{"series": "Local modes of B_Si–C_Si in β-Si₃N₄, by charge", "what_changes": "the charge", "about": "These values are gathered from the members' own records, and the series may have further members that aren't given here. A pair of members is compared in the methods that have both. The methods disagree on it if two put it in opposite orders, each by more than any stated margin, and it's otherwise too close to tell if one is within that margin. Signs are counted likewise. A percentage is null where the mean size is within the margin. Agreement between methods doesn't show that they're right.", "quantities": [{"quantity": "the harmonic wavenumber of the highest local vibrational mode of the defect's light atoms and their neighbours, in cm⁻¹", "methods_and_checks": ["Plane-wave PAW DFT in VASP, by finite displacements, in cells of 64 to 224 sites. Each method relaxes the defect itself, on one fixed lattice. A mode counts as local only outside the host's phonon bands, so a defect with none may still vibrate faster than one whose mode lies in a gap between them. Another method's value is for the mode that is highest in r²SCAN, though it may not be that method's own highest. It's r²SCAN's value times their ratio, which may be from a smaller cell or fewer k-points. A small v is a vacancy. For modes of heavier atoms, r²SCAN passed a check against 45 measured lines in semiconductors, with none in an oxide. It found no mode for one. Its harmonic values of the rest were 2.0% off on average and 9% at worst, and its changes between defects in one host were 8% off, with the right sign in 269 of the 270 that were over 3%. HSE06 was about 2% off, and PBEsol and RPBE 3 to 4% too low."], "members": [{"member": "0", "note": "In r²SCAN it lies 21% above the host's phonon bands. The light atom with the largest share is C (60%), which is nearest to N at 1.34 Å and N at 1.42 Å.", "r²SCAN": 1353.0, "HSE06": 1379.0, "PBEsol": 1327.0, "RPBE": 1327.0}, {"member": "+1", "note": "In r²SCAN it lies 14% above the host's phonon bands. The light atom with the largest share is C (63%), which is nearest to N at 1.38 Å and N at 1.40 Å.", "r²SCAN": 1281.0, "HSE06": 1312.0, "PBEsol": 1286.0, "RPBE": 1279.0}], "agreement": {"margin": 10.0, "all methods": {"on_each_member's_sign": {"agree": 2, "disagree": 0}, "on_each_pair's_order": {"agree": 1, "disagree": 0}}, "HSE06 against r²SCAN": {"on_each_member's_sign": {"agree": 2, "disagree": 0}, "on_each_pair's_order": {"agree": 1, "disagree": 0}, "mean_difference": 28.5, "mean_absolute_difference_as_percent_of_the_mean_size": 2.2, "mean_absolute_difference_in_changes_between_members_as_percent_of_their_mean_size": 6.9}, "PBEsol against r²SCAN": {"on_each_member's_sign": {"agree": 2, "disagree": 0}, "on_each_pair's_order": {"agree": 1, "disagree": 0}, "mean_difference": -10.5, "mean_absolute_difference_as_percent_of_the_mean_size": 1.2, "mean_absolute_difference_in_changes_between_members_as_percent_of_their_mean_size": 43.1}, "RPBE against r²SCAN": {"on_each_member's_sign": {"agree": 2, "disagree": 0}, "on_each_pair's_order": {"agree": 1, "disagree": 0}, "mean_difference": -14.0, "mean_absolute_difference_as_percent_of_the_mean_size": 1.1, "mean_absolute_difference_in_changes_between_members_as_percent_of_their_mean_size": 33.3}}}]}